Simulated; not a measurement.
{"material": "I-43d Bi₄Ge₃O₁₂(110) on F-43m CdS(110)", "family": "junctions of semiconductors and insulators", "design": {"substrate": "CdS F-43m", "film": "Bi4Ge3O12", "fit": 1}, "method": "One abrupt interface between two stoichiometric slabs in vacuum, at 0 K, with the film strained to the substrate. Indices are on the axes of each space group's standard setting. Each crystal was relaxed beforehand in r²SCAN+rVV10 in VASP. The learned potential PET-MAD ranked its faces and endings, and with D3 chose the arrangement, and but for magnetic metals and some other magnets set the film's thinning and inner displacements and each slab's far face, which DFT holds as they are. r²SCAN+rVV10 in our DFT code (PAW, 480 eV, dipole correction) relaxed up to 6 Å on each side of the interface, and the same atoms of each slab alone, for up to three pairs of endings. The values are those of the pair with the highest work of separation less the cost of its two cuts, which is the potential's less what the bare slabs gain in DFT. That pair's bare film is then compared, by its shape, with a table, made once beforehand, of the substrates that this library's calculations relaxed for the same cut of its face. Here the most like of them lies clearly above the lowest in a cell that tiles this one, of those with no more paired anions. So the film is also started from that lowest slab, strained to fit, and relaxed and run in the same way as the search's. It ends 0.21 J/m² lower, so the work of separation, the film's bare levels and the dipole are that film's. The field that carries the film's band edges to the interface in the joined cell is still fitted with the search's own film. Band edges are those of the unstrained bulk crystals in HSE06, plus any spin–orbit shift, lined up by the atoms' potentials in each slab's middle, and followed to the interface along any field there. The spin–orbit shifts of Bi₄Ge₃O₁₂ are HSE06's own, on that build. They're how far the whole zone's edges move, against the mean potential, when the coupling is turned on. The spin–orbit shifts of CdS are from r²SCAN in VASP.", "check_against_measurements": {"summary": "The valence offsets were compared with published measurements on 103 pairs, whatever face was measured, and the conduction offsets on 40, many of them derived from measured gaps. They were 0.91 and 0.93 eV off (root mean square). Half of the valence offsets were within 0.38 eV, but 19 missed by over 1 eV, and the worst by 3.9 eV. Sorted afterwards, those with a face that is said to be made neutral by a partly filled plane, or with a warning of a field, did no better than predicting no change, and those with a gap of over 6 eV were about 1.2 eV off. The work and the dipole are unchecked. About a fifth of the library was added after this comparison: most of its magnets, ordered alloys and semimetals, every crystal of over 24 atoms, and those with Pr, Nd or a noble gas.", "properties": {"valence offset": {"bar": "missed, with a mean error in a change of 0.92 eV, against a bar of 0.35 and 1.76 for predicting no change", "least_change_taken_as_resolved": "0.95 eV"}, "conduction offset": {"bar": "missed, with a mean error in a change of 0.70 eV, against a bar of 0.35 and 1.42 for predicting no change", "least_change_taken_as_resolved": "0.95 eV"}}}, "known_limit": "Our DFT code often warns that a k-mesh, which is shifted off Γ, lacks the crystal's symmetry. For 107 bulk crystals with that warning, the HSE06 gaps were within 0.1 eV of VASP's. Its effect on the slabs is untested.", "warnings": ["Only those faces of Bi₄Ge₃O₁₂ that have small cells were tried, so it may have one of lower energy.", "Nothing tests how far the two crystals would react in time, or whether this interface could be grown. Other faces, endings or oxygen contents can give very different values."], "caution": "Some of these results are doubtful; see the notes after them.", "substrate": {"formula": "CdS", "space_group": "F-43m", "lattice_lengths_A": [5.862, 5.862, 5.862], "face": "(110)", "cells_in_the_ending": 1, "outer_planes_before_relaxing": "CdS, CdS at 2.1 Å", "on_the_relaxed_bare_face": "each element's outermost atom lies at a depth of 0.0 Å for S and 0.7 Å for Cd", "hse06_gap_eV": 2.11, "r2scan_rvv10_gap_without_spin_orbit_coupling_eV": 1.5, "spin_orbit_coupling_included": true, "bare_ionisation_energy_eV": 6.7, "bare_electron_affinity_eV": 4.59}, "film": {"formula": "Bi4Ge3O12", "space_group": "I-43d", "lattice_lengths_A": [10.468, 10.468, 10.468], "face": "(110)", "cells_in_the_ending": 1, "outer_planes_before_relaxing": "Bi, O₂ at 0.5 Å, GeO₂ at 1.1 Å, BiO at 1.3 Å (the cut goes through a plane of Bi₂, and leaves it partly filled, with Bi)", "on_the_relaxed_bare_face": "each element's outermost atom lies at a depth of 0.0 Å for O, 0.7 Å for Bi and 1.3 Å for Ge", "note": "The lattice lengths are the unstrained crystal's, and the bare levels the strained film's.", "hse06_gap_eV": 4.44, "r2scan_rvv10_gap_without_spin_orbit_coupling_eV": 4.15, "spin_orbit_coupling_included": true, "bare_ionisation_energy_eV": 7.4, "bare_electron_affinity_eV": 2.96}, "fit": "2 cells of Bi₄Ge₃O₁₂(110) on 6 of CdS(110), with [001] along [1-1-1], in 145.8 Å² and 322 atoms; the film is strained by −3.0% and −3.0% in the plane and +2.0% along its normal", "values": {"valence_offset_eV": -0.83, "conduction_offset_eV": 1.5, "work_of_separation_J_per_m2": 0.51, "shortest_distance_across_A": 2.2, "interface_dipole_eV": -0.12, "alignment": "straddling (type I), with the lower conduction edge in CdS and the higher valence edge in CdS"}, "standard_errors": {}, "definitions": {"valence_offset_eV": "The film's valence edge less the substrate's.", "conduction_offset_eV": "The film's conduction edge less the substrate's.", "work_of_separation_J_per_m2": "The energy to part the interface into two relaxed slabs, with the film still strained.", "shortest_distance_across_A": "The shortest distance between an atom of the substrate and one of the film.", "interface_dipole_eV": "How far joining raises the film's levels against the substrate's, from where a common vacuum level puts them."}, "search": ["the learned potential PET-MAD, with D3's dispersion, relaxed 64 placings of 2 pairs of endings, and has a work of separation of 0.72 J/m² for this one, against its own bare slabs", "CdS ends, before relaxing and in one cell of its face, in CdS, CdS at 2.1 Å", "Bi₄Ge₃O₁₂ ends, before relaxing and in one cell of its face, in Bi, O₂ at 0.5 Å, GeO₂ at 1.1 Å, BiO at 1.3 Å (the cut goes through a plane of Bi₂, and leaves it partly filled, with Bi)"], "other_endings": ["with Bi₄Ge₃O₁₂ ending in O, Bi at 0.6 Å, O at 1.0 Å, GeO₂ at 1.7 Å (the cut goes through a plane of GeO₂, and leaves it partly filled, with O), the search's own cells rank 0.15 J/m² behind in the same DFT, and that pair was taken no further"], "bonding": "shortest distance across 2.20 Å (O–Cd, the film's atom first); contacts within 1.17 times their covalent radii and 0.7 Å of both atoms' shortest: O–Cd 6.2 per nm² at 2.20–2.42 Å, Ge–S 1.4 per nm² at 2.25–2.30 Å, Bi–S 0.7 per nm² at 2.65 Å, Ge–Cd 0.7 per nm² at 2.89 Å, Bi–Cd 0.7 per nm² at 3.08 Å", "structure": {"cell_A": [[8.29, 5.862, 0.0], [-8.29, 11.724, 0.0], [0.0, 0.0, 53.76]], "symbols": "Cd S Cd S Cd S Cd S Cd S Cd S Cd S Cd S Cd S Cd S Cd S Cd S Cd S Cd S Cd S Cd S Cd S Cd S Cd S Cd S Cd S Cd S Cd S Cd S Cd S Cd S Cd S Cd S Cd S Cd S Cd S Cd S Cd S Cd S Cd S Cd S Cd S Cd S Cd S Cd S Cd S Cd S Cd S Cd S Cd S Cd S Cd S Cd S Cd S Cd S Cd S Cd S Cd S Cd S Cd S Cd S Cd S Cd S Cd S Cd S Cd S Cd S Cd S Cd S Cd S Cd S Bi O O Ge O O Bi O O Ge O O Bi O O Ge O O Bi Bi O O Ge O O Bi O O Ge O O Bi O O Ge O O Bi Bi O O Ge O O Bi O O Ge O O Bi O O Ge O O Bi Bi O O Ge O O Bi O O Ge O O Bi O O Ge O O Bi Bi O O Ge O O Bi O O Ge O O Bi O O Ge O O Bi Bi O O Ge O O Bi O O Ge O O Bi O O Ge O O Bi Bi O O Ge O O Bi O O Ge O O Bi O O Ge O O Bi Bi O O Ge O O Bi O O Ge O O Bi O O Ge O O Bi Bi O O Ge O O Bi O O Ge O O Bi O O Ge O O Bi Bi O O Ge O O Bi O O Ge O O Bi O O Ge O O Bi", "substrate_atoms": 132, "positions_from_the_learned_potential_A": [[-4.14, 6.3, 7.27], [-2.06, 7.45, 6.62], [-2.07, 8.83, 8.72], [-4.14, 10.28, 8.89], [-4.14, 5.91, 10.96], [-2.07, 7.37, 10.86], [-2.07, 8.79, 12.97], [-4.15, 10.26, 12.97], [-4.15, 5.86, 15.04], [-2.07, 7.33, 15.04], [-2.07, 8.79, 17.11], [-4.15, 10.26, 17.11], [-4.15, 5.86, 19.18], [-2.07, 7.33, 19.18], [-2.07, 8.79, 21.26], [-4.15, 10.26, 21.26], [4.21, 11.64, 23.41], [-2.1, 7.39, 23.37], [-2.24, 9.01, 25.38], [-4.13, 10.57, 25.55], [3.88, 11.68, 27.64], [-2.44, 7.43, 27.33], [-4.14, 12.17, 7.27], [-2.06, 13.31, 6.62], [-2.07, 14.69, 8.72], [4.15, 4.42, 8.89], [-4.14, 11.77, 10.96], [-2.07, 13.23, 10.86], [-2.07, 14.66, 12.97], [4.15, 4.4, 12.97], [-4.15, 11.72, 15.04], [-2.07, 13.19, 15.04], [-2.07, 14.66, 17.11], [4.15, 4.4, 17.11], [-4.15, 11.72, 19.18], [-2.07, 13.19, 19.18], [-2.07, 14.66, 21.26], [4.15, 4.4, 21.26], [-4.19, 11.71, 23.34], [-2.08, 13.14, 23.27], [-2.28, 14.53, 25.38], [4.18, 4.53, 25.55], [-3.77, 11.91, 28.91], [-2.08, 13.22, 27.51], [0.01, 0.44, 7.27], [2.08, 1.59, 6.62], [2.08, 2.96, 8.72], [0.01, 4.42, 8.89], [0.0, 0.05, 10.96], [2.08, 1.51, 10.86], [2.07, 2.93, 12.97], [0.0, 4.4, 12.97], [0.0, 0.0, 15.04], [2.07, 1.47, 15.04], [2.07, 2.93, 17.11], [0.0, 4.4, 17.11], [0.0, 0.0, 19.18], [2.07, 1.47, 19.18], [2.07, 2.93, 21.26], [0.0, 4.4, 21.26], [-0.02, 0.09, 23.21], [2.06, 1.53, 23.35], [2.11, 3.1, 25.41], [-0.09, 4.31, 25.1], [-7.81, 11.63, 26.48], [-5.94, 13.16, 27.23], [0.01, 6.3, 7.27], [2.08, 7.45, 6.62], [2.08, 8.83, 8.72], [0.01, 10.28, 8.89], [0.0, 5.91, 10.96], [2.08, 7.37, 10.86], [2.07, 8.79, 12.97], [0.0, 10.26, 12.97], [0.0, 5.86, 15.04], [2.07, 7.33, 15.04], [2.07, 8.79, 17.11], [0.0, 10.26, 17.11], [0.0, 5.86, 19.18], [2.07, 7.33, 19.18], [2.07, 8.79, 21.26], [0.0, 10.26, 21.26], [-0.01, 5.99, 23.18], [2.08, 7.38, 23.4], [2.05, 8.76, 25.55], [0.05, 10.34, 25.53], [-0.6, 6.08, 26.66], [1.7, 6.88, 27.34], [0.01, 12.17, 7.27], [2.08, 13.31, 6.62], [-6.21, 8.83, 8.72], [0.01, 16.14, 8.89], [0.0, 11.77, 10.96], [2.08, 13.23, 10.86], [-6.22, 8.79, 12.97], [-0.0, 16.12, 12.97], [0.0, 11.72, 15.04], [2.07, 13.19, 15.04], [-6.22, 8.79, 17.11], [-0.0, 16.12, 17.11], [0.0, 11.72, 19.18], [2.07, 13.19, 19.18], [-6.22, 8.79, 21.26], [-0.0, 16.12, 21.26], [0.03, 11.72, 23.34], [2.16, 13.12, 23.33], [-5.95, 8.98, 25.18], [-0.03, 15.75, 24.9], [0.15, 12.33, 27.07], [2.09, 13.81, 27.58], [4.15, 6.3, 7.27], [6.23, 7.45, 6.62], [-2.07, 2.96, 8.72], [4.15, 10.28, 8.89], [4.15, 5.91, 10.96], [6.22, 7.37, 10.86], [-2.07, 2.93, 12.97], [4.15, 10.26, 12.97], [4.15, 5.86, 15.04], [6.22, 7.33, 15.04], [-2.07, 2.93, 17.11], [4.15, 10.26, 17.11], [4.15, 5.86, 19.18], [6.22, 7.33, 19.18], [-2.07, 2.93, 21.26], [4.15, 10.26, 21.26], [4.11, 5.82, 23.35], [6.15, 7.3, 23.26], [6.14, 8.68, 25.38], [4.11, 10.2, 25.56], [4.84, 5.71, 27.72], [6.8, 7.22, 27.23], [1.31, 8.8, 47.14], [3.12, 9.89, 47.01], [-1.45, 16.33, 46.94], [-0.96, 2.89, 46.46], [-0.77, 4.44, 47.06], [0.41, 10.68, 46.45], [4.98, 5.61, 46.47], [-4.66, 6.93, 46.62], [1.38, 6.55, 46.32], [3.62, 11.19, 45.94], [6.04, 7.95, 45.71], [-3.03, 4.93, 45.41], [-1.09, 6.05, 45.52], [1.64, 8.69, 45.0], [3.82, 6.8, 44.71], [2.1, 6.96, 44.79], [5.68, 4.83, 44.53], [2.7, 11.28, 44.4], [0.81, 10.34, 43.79], [4.98, 8.81, 43.92], [-1.32, 3.79, 43.57], [1.51, 6.24, 43.32], [6.2, 5.53, 43.01], [-0.36, 8.31, 42.88], [5.96, 7.24, 42.74], [3.02, 13.13, 42.69], [1.08, 12.16, 42.33], [2.04, 9.31, 42.33], [-0.52, 4.06, 42.05], [5.27, 4.71, 41.78], [-0.62, 5.75, 41.63], [0.9, 7.28, 41.41], [4.61, 9.14, 41.38], [3.51, 11.62, 41.19], [3.09, 9.93, 41.09], [2.33, 5.35, 40.81], [-0.98, 3.26, 40.56], [5.71, 7.69, 40.17], [-2.58, 6.22, 40.15], [-0.98, 16.45, 39.76], [2.33, 9.74, 39.51], [3.09, 5.54, 39.24], [3.52, 7.22, 39.13], [4.61, 4.74, 38.95], [0.9, 11.68, 38.91], [-0.63, 1.36, 38.69], [5.26, 9.11, 38.54], [7.77, 5.53, 38.28], [2.02, 13.71, 38.01], [1.04, 7.8, 37.87], [2.98, 8.73, 37.64], [-2.33, 5.74, 37.6], [-0.34, 12.68, 37.41], [-2.07, 4.05, 37.31], [1.63, 10.72, 37.03], [6.85, 5.37, 36.79], [-3.32, 7.27, 36.4], [0.82, 14.6, 36.37], [2.71, 6.84, 35.97], [5.78, 9.26, 35.74], [2.07, 11.38, 35.46], [3.81, 11.21, 35.36], [1.82, 13.07, 35.17], [7.13, 7.27, 35.13], [5.19, 6.33, 34.91], [-2.13, 6.38, 34.77], [3.61, 6.95, 34.46], [1.14, 10.57, 34.21], [3.51, 8.66, 34.04], [5.07, 10.23, 33.86], [0.39, 6.21, 33.62], [7.69, 5.78, 33.63], [-1.05, 15.82, 33.52], [6.47, 8.31, 33.32], [3.09, 6.15, 33.0], [1.59, 13.6, 32.51], [1.65, 9.12, 32.63], [3.17, 10.59, 32.03], [-1.84, 15.68, 31.98], [-1.07, 2.55, 31.74], [-0.89, 4.28, 31.55], [0.34, 10.53, 31.39], [5.03, 5.8, 31.11], [-4.82, 7.3, 30.84], [1.11, 5.96, 30.6], [3.38, 11.41, 30.48], [6.42, 7.47, 30.54], [-3.37, 5.19, 29.7], [-1.35, 5.93, 30.16], [1.67, 8.57, 30.16], [3.79, 6.68, 29.51], [2.08, 6.98, 29.55], [5.81, 4.74, 29.45], [2.26, 11.16, 29.16], [0.01, 9.73, 29.4], [-6.98, 11.73, 47.14], [-5.17, 12.82, 47.01], [-1.45, 7.53, 46.94], [-0.96, 11.69, 46.46], [-0.77, 13.23, 47.06], [0.41, 1.89, 46.45], [-3.31, 8.54, 46.47], [3.63, 3.99, 46.62], [1.38, 15.35, 46.32], [-4.67, 14.13, 45.94], [-2.25, 10.88, 45.71], [-3.03, 13.73, 45.41], [-1.09, 14.84, 45.52], [-6.65, 11.62, 45.0], [-4.47, 9.73, 44.71], [-6.19, 9.89, 44.79], [-2.61, 7.76, 44.53], [2.7, 2.49, 44.4], [0.81, 1.55, 43.79], [-3.31, 11.74, 43.92], [-1.32, 12.58, 43.57], [1.51, 15.03, 43.32], [-2.09, 8.47, 43.01], [-0.36, 17.1, 42.88], [-2.33, 10.17, 42.74], [3.02, 4.34, 42.69], [1.08, 3.37, 42.33], [-6.25, 12.24, 42.33], [-0.52, 12.86, 42.05], [-3.02, 7.64, 41.78], [-0.62, 14.55, 41.63], [0.9, 16.07, 41.41], [-3.68, 12.07, 41.38], [3.51, 2.83, 41.19], [-5.2, 12.87, 41.09], [2.33, 14.14, 40.81], [-0.98, 12.05, 40.56], [-2.58, 10.62, 40.17], [-2.58, 15.01, 40.15], [-0.98, 7.66, 39.76], [-5.96, 12.67, 39.51], [-5.2, 8.47, 39.24], [-4.77, 10.16, 39.13], [-3.68, 7.67, 38.95], [0.9, 2.88, 38.91], [-0.63, 10.15, 38.69], [-3.03, 12.04, 38.54], [-0.52, 8.46, 38.28], [2.02, 4.92, 38.01], [-7.25, 10.73, 37.87], [-5.31, 11.66, 37.64], [-2.33, 14.54, 37.6], [-0.34, 3.88, 37.41], [-2.07, 12.84, 37.31], [1.63, 1.93, 37.03], [-1.44, 8.31, 36.79], [4.97, 4.34, 36.4], [0.82, 5.8, 36.37], [-5.58, 9.77, 35.97], [-2.51, 12.19, 35.74], [2.07, 2.58, 35.46], [-4.48, 14.14, 35.36], [1.82, 4.28, 35.17], [-1.16, 10.2, 35.13], [-3.1, 9.26, 34.91], [-2.13, 15.17, 34.77], [-4.66, 9.92, 34.49], [1.11, 1.67, 34.34], [-4.79, 11.63, 34.13], [-3.21, 13.19, 33.89], [0.49, 15.03, 33.75], [-0.68, 8.7, 33.59], [-1.13, 7.02, 33.49], [-1.93, 11.12, 33.2], [-5.07, 9.14, 32.99], [1.53, 4.73, 32.44], [-6.61, 12.13, 32.74], [-5.1, 13.78, 32.63], [-2.14, 6.7, 32.06], [-1.13, 11.5, 31.7], [-0.63, 13.15, 31.74], [0.6, 2.01, 31.6], [-3.27, 8.86, 31.16], [3.2, 4.09, 30.76], [1.23, 14.96, 30.8], [-4.74, 14.14, 30.94], [-2.0, 10.95, 30.27], [-3.15, 13.6, 30.49], [-1.34, 14.71, 30.05], [-7.32, 10.76, 28.71], [-4.56, 9.92, 29.55], [-6.24, 9.47, 29.31], [-1.33, 8.25, 30.15], [-5.6, 12.75, 30.2], [0.69, 1.16, 29.29]], "relaxed_positions_A": [[-4.14, 6.3, 7.27], [-2.06, 7.45, 6.62], [-2.07, 8.83, 8.72], [-4.14, 10.28, 8.89], [-4.14, 5.91, 10.96], [-2.07, 7.37, 10.86], [-2.07, 8.79, 12.97], [-4.15, 10.26, 12.97], [-4.15, 5.86, 15.04], [-2.07, 7.33, 15.04], [-2.07, 8.79, 17.11], [-4.15, 10.26, 17.11], [-4.15, 5.86, 19.18], [-2.07, 7.33, 19.18], [-2.07, 8.79, 21.26], [-4.15, 10.26, 21.26], [4.22, 11.64, 23.41], [-2.09, 7.4, 23.37], [-2.22, 9.03, 25.38], [-4.13, 10.59, 25.55], [3.88, 11.68, 27.65], [-2.46, 7.46, 27.34], [-4.14, 12.17, 7.27], [-2.06, 13.31, 6.62], [-2.07, 14.69, 8.72], [4.15, 4.42, 8.89], [-4.14, 11.77, 10.96], [-2.07, 13.23, 10.86], [-2.07, 14.66, 12.97], [4.15, 4.4, 12.97], [-4.15, 11.72, 15.04], [-2.07, 13.19, 15.04], [-2.07, 14.66, 17.11], [4.15, 4.4, 17.11], [-4.15, 11.72, 19.18], [-2.07, 13.19, 19.18], [-2.07, 14.66, 21.26], [4.15, 4.4, 21.26], [-4.2, 11.72, 23.34], [-2.08, 13.13, 23.27], [-2.27, 14.52, 25.39], [4.19, 4.53, 25.55], [-3.74, 11.9, 28.95], [-2.06, 13.19, 27.52], [0.01, 0.44, 7.27], [2.08, 1.59, 6.62], [2.08, 2.96, 8.72], [0.01, 4.42, 8.89], [0.0, 0.05, 10.96], [2.08, 1.51, 10.86], [2.07, 2.93, 12.97], [0.0, 4.4, 12.97], [0.0, 0.0, 15.04], [2.07, 1.47, 15.04], [2.07, 2.93, 17.11], [0.0, 4.4, 17.11], [0.0, 0.0, 19.18], [2.07, 1.47, 19.18], [2.07, 2.93, 21.26], [0.0, 4.4, 21.26], [-0.02, 0.09, 23.22], [2.05, 1.54, 23.35], [2.1, 3.11, 25.42], [-0.09, 4.32, 25.11], [-7.82, 11.61, 26.51], [-5.94, 13.15, 27.22], [0.01, 6.3, 7.27], [2.08, 7.45, 6.62], [2.08, 8.83, 8.72], [0.01, 10.28, 8.89], [0.0, 5.91, 10.96], [2.08, 7.37, 10.86], [2.07, 8.79, 12.97], [0.0, 10.26, 12.97], [0.0, 5.86, 15.04], [2.07, 7.33, 15.04], [2.07, 8.79, 17.11], [0.0, 10.26, 17.11], [0.0, 5.86, 19.18], [2.07, 7.33, 19.18], [2.07, 8.79, 21.26], [0.0, 10.26, 21.26], [-0.01, 5.98, 23.19], [2.08, 7.38, 23.39], [2.05, 8.76, 25.55], [0.06, 10.35, 25.54], [-0.63, 6.1, 26.67], [1.69, 6.86, 27.35], [0.01, 12.17, 7.27], [2.08, 13.31, 6.62], [-6.21, 8.83, 8.72], [0.01, 16.14, 8.89], [0.0, 11.77, 10.96], [2.08, 13.23, 10.86], [-6.22, 8.79, 12.97], [0.0, 16.12, 12.97], [0.0, 11.72, 15.04], [2.07, 13.19, 15.04], [-6.22, 8.79, 17.11], [0.0, 16.12, 17.11], [0.0, 11.72, 19.18], [2.07, 13.19, 19.18], [-6.22, 8.79, 21.26], [0.0, 16.12, 21.26], [0.03, 11.72, 23.34], [2.16, 13.13, 23.33], [-5.95, 8.98, 25.19], [-0.03, 15.75, 24.91], [0.19, 12.32, 27.13], [2.1, 13.84, 27.6], [4.15, 6.3, 7.27], [6.23, 7.45, 6.62], [-2.07, 2.96, 8.72], [4.15, 10.28, 8.89], [4.15, 5.91, 10.96], [6.22, 7.37, 10.86], [-2.07, 2.93, 12.97], [4.15, 10.26, 12.97], [4.15, 5.86, 15.04], [6.22, 7.33, 15.04], [-2.07, 2.93, 17.11], [4.15, 10.26, 17.11], [4.15, 5.86, 19.18], [6.22, 7.33, 19.18], [-2.07, 2.93, 21.26], [4.15, 10.26, 21.26], [4.11, 5.82, 23.36], [6.15, 7.3, 23.26], [6.14, 8.68, 25.38], [4.11, 10.21, 25.56], [4.83, 5.71, 27.73], [6.79, 7.21, 27.24], [1.31, 8.79, 47.14], [3.12, 9.89, 47.01], [-1.45, 16.32, 46.94], [-0.96, 2.89, 46.46], [-0.77, 4.44, 47.06], [0.41, 10.67, 46.44], [4.98, 5.6, 46.47], [-4.66, 6.92, 46.62], [1.38, 6.55, 46.32], [3.62, 11.19, 45.94], [6.04, 7.95, 45.71], [-3.04, 4.93, 45.4], [-1.09, 6.04, 45.52], [1.64, 8.68, 45.0], [3.82, 6.8, 44.71], [2.1, 6.95, 44.79], [5.68, 4.83, 44.53], [2.7, 11.28, 44.4], [0.81, 10.34, 43.79], [4.98, 8.8, 43.92], [-1.32, 3.79, 43.57], [1.5, 6.23, 43.32], [6.2, 5.53, 43.01], [-0.36, 8.3, 42.88], [5.96, 7.23, 42.74], [3.02, 13.13, 42.69], [1.08, 12.16, 42.33], [2.03, 9.31, 42.32], [-0.52, 4.06, 42.05], [5.27, 4.71, 41.78], [-0.62, 5.75, 41.63], [0.9, 7.28, 41.41], [4.61, 9.13, 41.37], [3.51, 11.62, 41.19], [3.09, 9.93, 41.08], [2.33, 5.34, 40.81], [-0.98, 3.26, 40.56], [5.71, 7.68, 40.17], [-2.58, 6.21, 40.15], [-0.98, 16.45, 39.76], [2.33, 9.73, 39.51], [3.09, 5.53, 39.24], [3.52, 7.22, 39.13], [4.61, 4.73, 38.95], [0.9, 11.67, 38.91], [-0.63, 1.36, 38.69], [5.26, 9.11, 38.54], [7.77, 5.53, 38.27], [2.01, 13.71, 38.01], [1.04, 7.79, 37.86], [2.98, 8.73, 37.64], [-2.33, 5.74, 37.6], [-0.34, 12.67, 37.41], [-2.08, 4.04, 37.31], [1.63, 10.72, 37.03], [6.85, 5.37, 36.79], [-3.32, 7.26, 36.4], [0.82, 14.59, 36.37], [2.7, 6.83, 35.97], [5.78, 9.25, 35.74], [2.07, 11.37, 35.46], [3.8, 11.21, 35.36], [1.82, 13.07, 35.17], [7.13, 7.26, 35.13], [5.19, 6.33, 34.91], [-2.13, 6.38, 34.76], [3.61, 6.95, 34.46], [1.15, 10.56, 34.21], [3.51, 8.66, 34.05], [5.07, 10.22, 33.87], [0.39, 6.2, 33.61], [7.69, 5.78, 33.63], [-1.05, 15.82, 33.53], [6.48, 8.3, 33.33], [3.09, 6.16, 32.99], [1.58, 13.6, 32.51], [1.65, 9.12, 32.63], [3.16, 10.6, 32.03], [-1.85, 15.67, 31.98], [-1.07, 2.54, 31.74], [-0.89, 4.27, 31.55], [0.34, 10.53, 31.38], [5.04, 5.8, 31.11], [-4.81, 7.3, 30.82], [1.1, 5.96, 30.61], [3.38, 11.41, 30.48], [6.42, 7.45, 30.54], [-3.38, 5.18, 29.69], [-1.35, 5.91, 30.17], [1.68, 8.57, 30.15], [3.79, 6.68, 29.52], [2.08, 6.98, 29.56], [5.79, 4.74, 29.45], [2.24, 11.16, 29.16], [-0.0, 9.71, 29.4], [-6.98, 11.72, 47.14], [-5.17, 12.82, 47.01], [-1.45, 7.53, 46.94], [-0.96, 11.68, 46.46], [-0.77, 13.23, 47.06], [0.41, 1.88, 46.44], [-3.31, 8.53, 46.47], [3.63, 3.99, 46.62], [1.38, 15.34, 46.32], [-4.67, 14.12, 45.94], [-2.25, 10.88, 45.71], [-3.04, 13.72, 45.4], [-1.09, 14.84, 45.52], [-6.65, 11.62, 45.0], [-4.47, 9.73, 44.71], [-6.19, 9.88, 44.79], [-2.61, 7.76, 44.53], [2.7, 2.49, 44.4], [0.81, 1.54, 43.79], [-3.31, 11.73, 43.92], [-1.32, 12.58, 43.57], [1.5, 15.03, 43.32], [-2.09, 8.46, 43.01], [-0.36, 17.1, 42.88], [-2.34, 10.17, 42.74], [3.02, 4.34, 42.69], [1.08, 3.37, 42.33], [-6.26, 12.24, 42.32], [-0.52, 12.85, 42.05], [-3.02, 7.64, 41.78], [-0.62, 14.54, 41.63], [0.9, 16.07, 41.41], [-3.68, 12.06, 41.37], [3.51, 2.82, 41.19], [-5.2, 12.86, 41.08], [2.33, 14.14, 40.81], [-0.98, 12.05, 40.56], [-2.58, 10.61, 40.17], [-2.58, 15.01, 40.15], [-0.98, 7.66, 39.76], [-5.96, 12.67, 39.51], [-5.2, 8.47, 39.24], [-4.77, 10.15, 39.13], [-3.68, 7.66, 38.95], [0.9, 2.88, 38.91], [-0.63, 10.15, 38.69], [-3.03, 12.04, 38.54], [-0.52, 8.46, 38.27], [2.01, 4.91, 38.01], [-7.25, 10.72, 37.86], [-5.31, 11.66, 37.64], [-2.33, 14.53, 37.6], [-0.34, 3.88, 37.41], [-2.08, 12.83, 37.31], [1.63, 1.93, 37.03], [-1.44, 8.3, 36.79], [4.97, 4.33, 36.4], [0.82, 5.8, 36.37], [-5.59, 9.76, 35.97], [-2.52, 12.18, 35.74], [2.07, 2.58, 35.46], [-4.49, 14.14, 35.36], [1.82, 4.28, 35.17], [-1.16, 10.19, 35.13], [-3.1, 9.26, 34.91], [-2.13, 15.17, 34.76], [-4.66, 9.92, 34.49], [1.11, 1.66, 34.34], [-4.79, 11.63, 34.13], [-3.21, 13.19, 33.89], [0.5, 15.02, 33.74], [-0.69, 8.69, 33.59], [-1.14, 7.02, 33.48], [-1.93, 11.11, 33.21], [-5.08, 9.14, 32.99], [1.53, 4.73, 32.44], [-6.6, 12.13, 32.73], [-5.1, 13.78, 32.63], [-2.15, 6.68, 32.05], [-1.14, 11.49, 31.71], [-0.64, 13.15, 31.74], [0.61, 2.0, 31.6], [-3.27, 8.83, 31.19], [3.19, 4.09, 30.74], [1.22, 14.97, 30.83], [-4.74, 14.14, 30.94], [-2.0, 10.94, 30.28], [-3.14, 13.59, 30.49], [-1.34, 14.71, 30.06], [-7.31, 10.78, 28.73], [-4.56, 9.92, 29.59], [-6.24, 9.48, 29.34], [-1.32, 8.23, 30.17], [-5.59, 12.75, 30.2], [0.71, 1.19, 29.29]], "largest_force_eV_per_A": 0.049}, "notes_on_the_results": {"warnings": ["Bi₄Ge₃O₁₂'s bare levels, and so the dipole, are those of its partly filled plane, and may be far from a real surface's. So may the line-up, where the crystals hardly bond.", "The joined cell has rearranged, moving an atom of Cd in CdS by 1.5 Å and an atom of O in Bi₄Ge₃O₁₂ by 1.8 Å, and another search could end elsewhere.", "Alone, the slab of Bi₄Ge₃O₁₂ has rearranged, moving an atom of O by 2.6 Å. Its bare levels are that slab's, and the work is measured against it.", "The joined cell is the search's own, and wasn't started again from the lower bare film, so it may not be the lowest. A lower one would have a higher work, and could have another line-up and dipole.", "The comparison with measurements had each search's own bare slabs and joined cell, so it doesn't test a work that is found this way.", "The comparison with measurements had no search of the whole zone, and took every spin–orbit shift from r²SCAN, so it doesn't test how the edges of Bi₄Ge₃O₁₂ are found here."]}, "run_times": ["structure search with the learned potential PET-MAD and D3 (322 atoms): 1,284 s on 16 vCPUs (Intel Xeon).", "r²SCAN+rVV10 potentials and edges of a bulk crystal in our DFT code, 2 runs (2 to 38 atoms): 13 to 28 s each on 16 vCPUs (AMD EPYC, Intel Xeon).", "HSE06 band edges of a bulk crystal in our DFT code (2 atoms): 7 s on 16 vCPUs (Intel Xeon).", "HSE06 band edges of a bulk crystal in our DFT code (38 atoms): 45 s on 60 vCPUs (AMD EPYC).", "r²SCAN+rVV10 relaxation of a slab in our DFT code, 2 runs (322 atoms): 565 to 830 s each on 60 vCPUs (Intel Xeon).", "r²SCAN+rVV10 single point of a slab in our DFT code, 2 runs (322 atoms): 294 to 314 s each on 60 vCPUs (Intel Xeon).", "r²SCAN+rVV10 relaxation of a slab in our DFT code, 3 runs (132 to 190 atoms): 80 to 394 s each on 16 vCPUs (AMD EPYC).", "r²SCAN+rVV10 single point of a slab in our DFT code, 3 runs (132 to 190 atoms): 75 to 124 s each on 16 vCPUs (AMD EPYC).", "r²SCAN+rVV10 relaxation of the film that starts from the table's slab in our DFT code (190 atoms): 821 s on 16 vCPUs (Intel Xeon).", "r²SCAN+rVV10 single point of the film that starts from the table's slab in our DFT code (190 atoms): 163 s on 16 vCPUs (Intel Xeon).", "HSE06 band edges of CdS, at listed points and over the zone, in our DFT code (2 atoms): 10 s on 16 vCPUs (AMD EPYC).", "HSE06 band edges of Bi₄Ge₃O₁₂, at listed points and over the zone, in our DFT code (38 atoms): 43 s on 16 vCPUs (AMD EPYC).", "HSE06 band edges of Bi₄Ge₃O₁₂ over the zone, without and with spin–orbit coupling, each started from r²SCAN, in our DFT code (38 atoms): 4,048 s on 16 vCPUs (Intel Xeon)."]}